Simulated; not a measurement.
{"formula": "K2AuPO4", "space_group": "P2_1/m", "property": "effective masses", "method": {"name": "r²SCAN without spin–orbit coupling or phonons, as the bare bands' conductivity masses, averaged over each edge's carriers at 300 K", "program": "The DFT code and BoltzTraP2 26.3.1", "known_error": "In our tests against HSE06 with spin–orbit coupling, r²SCAN's mean masses were 8% off for the electrons of 12 semiconductors and 13% off for the holes of nine, which were mostly too light."}, "notes": ["A carrier's mass is the harmonic mean over directions.", "The distance to the next band is the least at one k-point, among the states within 0.1 eV of the edge.", "Spin–orbit coupling on its heavy atoms can change the masses markedly.", "Values are capped at 50 mₑ. A heavier mass is only rough, and the interpolation's noise can make it far too light.", "Coordinates of k are in the reciprocal axes of the conventional cell.", "The remaining notes are on the crystal's structure and ground state.", "In our tests on compounds of Rh, Ir, Pd, Pt or Au with oxygen or a halogen, the gap in r²SCAN was typically 30 to 50% narrower than HSE06's, which may itself be too wide."], "structure": {"cell": {"a": 6.176, "b": 5.863, "c": 7.507, "beta": 94.5}, "sites": [["K", "2e", 0.1967, 0.25, 0.5473], ["K", "2e", 0.5102, 0.25, 0.1647], ["Au", "2a", 0, 0, 0], ["P", "2e", 0.7159, 0.25, 0.7006], ["O", "2e", 0.519, 0.25, 0.8101], ["O", "2e", 0.6652, 0.25, 0.4998], ["O", "4f", 0.139, 0.532, 0.2535]], "relaxed_in": "r²SCAN", "starting_structure": "a guess, made by putting other elements into another crystal's structure, and relaxing or resizing it with learned potentials"}, "values": {"electron_mass_mₑ": 1.0, "electron_masses_by_direction_mₑ": {"at 11° from [101]": 0.67, "along b": 1.1, "at 22° from [10−1]": 2.0}, "electron_density_of_states_mass_mₑ": 1.1, "effective_density_of_conduction_states_at_300_K_per_cm3": 3e+19, "conduction_bottom_at": "Γ", "distance_to_the_next_conduction_band_eV": 0.66, "hole_mass_mₑ": 0.53, "hole_masses_by_direction_mₑ": {"along b": 0.18, "along c": "over 50", "normal to the bc plane": "over 50"}, "hole_density_of_states_mass_mₑ": 5.1, "effective_density_of_valence_states_at_300_K_per_cm3": 2.9e+20, "valence_top_at": "zone-boundary point k = (0, 0, 0.5)", "distance_to_the_next_valence_band_eV": 1.37}, "ground_state": {"method": "r²SCAN", "program": "dft", "energy_above_hull_meV_per_atom": 0, "magnetic_order": "none"}, "notes_on_the_results": {"notes": ["Holes, whose edge lies at the zone-boundary point k = (0, 0, 0.5): 0.18 mₑ along b, 110 along c and 510 normal to the bc plane, with a harmonic mean of 0.53. Their density-of-states mass, with all bands and valleys, is 5.10 mₑ. At the edge's own wavevector, the next band lies 1.48 eV lower. Among the states within 0.1 eV of the edge, that vertical distance falls to about 1.37 eV."]}, "run_times": {"this_property": ["r²SCAN single point with band energies, 6 runs (16 atoms, 36 k-points): from 7 s (bands at 63 k-points) to 35 s (bands at 221 k-points) on 16 vCPUs, summing to 85 s.", "BoltzTraP2, band interpolation and Boltzmann transport (16 atoms, 2 bands, 683 irreducible k-points): 27 s on 4 vCPUs (AMD EPYC).", "Together these used 24 vCPU-minutes."]}}